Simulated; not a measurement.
{"formula": "Ti4Mn3Au", "space_group": "P4/mmm", "property": "magnetic ordering temperature, exchange couplings and magnons", "method": {"name": "r²SCAN linear response, with a classical Monte Carlo", "program": "The DFT code and UppASD 6.0.2"}, "notes": ["The spins are turned slightly, with all the electrons free to relax, and the energy is mapped on E = −Σ J e·e over pairs of unit vectors, so a positive J favours parallel spins.", "The Curie–Weiss temperature is much rougher than an ordering temperature, and can have the wrong sign where couplings compete.", "A coupling's neighbours are the number of such pairs that an atom of its first site has, on average.", "An element's sites are numbered as they come in the structure.", "The values leave out spin–orbit coupling.", "The remaining notes are on the crystal's structure and ground state.", "r²SCAN can give a metal moments that are too large, or that the real one lacks, and can choose the wrong order."], "caution": "Some of these results are doubtful; see the notes after them.", "values": {"curie_temperature_K": 655, "mean_field_temperature_K": 949, "curie_weiss_temperature_K": 922, "model_keeps_the_order": true, "magnon_bandwidth_meV": 521, "spin_wave_stiffness_meV_Å2": 1570, "exchange_stiffness_pJ_per_m": 8.7, "mean_spins_with_what_they_induce_μB": {"Mn1": 1.68, "Mn2": 0.65}, "chief_couplings": [{"pair": "Mn1–Mn1", "distance_Å": 3.02, "neighbours": 4, "J_meV": 38.0}, {"pair": "Mn1–Mn1", "distance_Å": 6.04, "neighbours": 4, "J_meV": 15.9}, {"pair": "Mn1–Mn1", "distance_Å": 9.06, "neighbours": 4, "J_meV": -4.7}, {"pair": "Mn2–Mn2", "distance_Å": 3.02, "neighbours": 4, "J_meV": 7.5}, {"pair": "Mn2–Mn2", "distance_Å": 4.27, "neighbours": 4, "J_meV": 3.7}, {"pair": "Mn1–Mn2", "distance_Å": 3.1, "neighbours": 2, "J_meV": 11.1}, {"pair": "Mn1–Mn2", "distance_Å": 4.33, "neighbours": 8, "J_meV": 4.0}, {"pair": "Mn1–Mn2", "distance_Å": 9.58, "neighbours": 2, "J_meV": 1.8}, {"pair": "Mn1–Mn2", "distance_Å": 9.58, "neighbours": 8, "J_meV": 0.1}]}, "structure": {"cell": {"a": 3.021, "c": 12.671}, "sites": [["Ti", "2g", 0, 0, 0.1282], ["Ti", "2g", 0, 0, 0.3523], ["Mn", "1c", 0.5, 0.5, 0], ["Mn", "2h", 0.5, 0.5, 0.2444], ["Au", "1d", 0.5, 0.5, 0.5]], "relaxed_in": "r²SCAN", "starting_structure": "a guess, made by putting other elements into another crystal's structure, and relaxing or resizing it with learned potentials"}, "ground_state": {"method": "r²SCAN", "program": "dft", "energy_above_hull_meV_per_atom": null, "magnetic_order": "ferrimagnetic"}, "notes_on_the_results": {"notes": ["In this calculation it is a metal. The moments on Ti1 (0.82 μB) and Ti2 (0.34 μB) count as induced, and not as spins. Induced moments are by Hirshfeld's partitioning. The spins of Mn2 are given the atoms' own moments, by Hirshfeld's partitioning, since the DFT code's figure for the moment that turns with each is much smaller, or of the other sign. The magnons depend on that choice, and are rough.", "All of one atom's couplings add up to: Mn1 +317, Mn2 +92.6 meV. The model fades them out between 12 and 24 Å, and each sum is of the faded ones, though the chief couplings are given whole.", "In the model this order is stable against every small turn, so no spiral, canting or other order lies lower.", "Pairs with the small moments of Mn2 carry 52% of the couplings. Such moments change their size as they turn, which the model leaves out, so the temperatures are rough.", "The magnons are from linear spin-wave theory without anisotropy. Their stiffness is the geometric mean of three principal values that run from 870 to 2100 meV Å². The stiffness is for the crystal's own net moment, which is 0.54 times the sum of the model's spins. The higher magnons would be broadened by the electrons' spin flips.", "The response is on a k-mesh of 784 points, with a smearing of 0.1 eV.", "A metal's distant couplings converge slowly. In our test on 142 metals of up to 16 atoms, by the force theorem, a k-mesh 1.5 times as fine, with the couplings faded out by 36 Å, changed the mean-field temperature by a median 1%. It changed those stiffnesses and magnon speeds that we would give as values by a median 3%, and one in ten by over 14%, and it reversed the order's stability against small turns in 9 of the metals.", "The remaining notes are on the crystal's structure and ground state.", "The energy above the hull isn't given, since it didn't pass our checks."]}, "run_times": {"this_property": ["r²SCAN single point (8 atoms, 243 k-points, spin-polarised, light settings): 13 s on 4 vCPUs (AMD EPYC).", "r²SCAN single point with exchange couplings (8 atoms, 784 k-points, spin-polarised): 15 min on 8 vCPUs (Intel Xeon).", "UppASD, classical Heisenberg Monte Carlo temperature scan with the model's ground state and spin waves (3 spins and 2,239 couplings per cell, supercells of some thousands of spins): 12 min on 4 vCPUs (AMD EPYC).", "Together these used 2.9 vCPU-hours."]}}